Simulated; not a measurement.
{"reaction": "Cu(iPr-amd) + HCl → CuCl + HiPr-amd", "what": "Protolysis in the gas: the Cl of HCl takes the place of iPr-amd on Cu, and that leaves with its H.", "abbreviations": {"HiPr-amd": "N,N'-diisopropylacetamidine, C8H18N2", "iPr-amd": "N,N'-diisopropylacetamidinate, C8H17N2"}, "about": "One reaction of two uncharged molecules in the gas. The first is a precursor for atomic layer or chemical vapour deposition, a fragment of one or the product of its earlier exchanges, and the other a co-reactant, etchant, by-product or radical that it may meet. Such reactions run where doses overlap, and are only analogues of those on a surface. The reaction was listed by rule, so the same pair may react faster in another way, and its molecules may never have been made. Each is taken as a monomer, though some, such as BH3 and many of Al's, dimerise. Formulas show which atoms are joined, and no multiple bonds.", "method": {"program": "PySCF 2.15.1, in Gaussian basis sets with density fitting. Elements beyond Kr have scalar-relativistic core potentials, and lighter ones no relativity.", "search": "The learned potential OrbMol-v2 searched each molecule's shapes, conformers and spins. It sought the path from random guesses with the bonds half made, and by drawing the free molecules together, and followed each saddle down on both sides. Isomers of one complex are taken to interconvert freely.", "structures": "The lowest few forms of each molecule and the lowest path's saddles were relaxed in ωB97X-D3(BJ), in def2-TZVP with def2-SVP on C and H. So were that path's intermediates, and the reactants' complex and the deepest one where the potential binds them by over 34 kJ/mol, in one whole spin. That functional also gave the harmonic vibrations (by finite differences), the dipoles, the Mayer bond orders and the Hirshfeld charges, whose free atoms are spherical, spin-restricted Hartree–Fock ones.", "energies": "Single points on those structures in def2-TZVPD, with no counterpoise correction. ωB97M-V is the main method, and each molecule has the spin that is lowest in it. Open shells are unrestricted, and so is a singlet saddle, pair's complex or molecule with a partly filled d shell, where ωB97X-D3(BJ) finds that lower. Those states were tested for stability only in that functional, from which the others start. The d⁰ molecules of Cr, Ru and Os were tested too, unless a doubt says otherwise, but are taken as open shells only where all four functionals prefer that by 8 kJ/mol or more, since exact exchange favours it. Other singlet molecules are restricted and untested. r²SCAN has no exact exchange, and usually puts barriers too low. Spin–orbit coupling is left out, but for the levels of free O, OH and halogen atoms, which are from separate first-order PBE0 runs in our DFT code.", "thermal_terms": "Ideal gases at 1 bar, of rigid rotors with unscaled harmonic vibrations, each in one conformer. The entropy of modes under about 100 cm⁻¹ is damped by Grimme's formula. All the methods share these terms.", "rates": "Transition-state theory from the free reactants over each saddle, with Eckart's tunnelling. That is in series with their meeting, as hard spheres 5 Å across, and with the products' parting, by detailed balance with such a meeting (or for a single product, with its falling apart at kT/h). They're forward rates, in the limit of high pressure, with any complex in a steady state. An error of 10 kJ/mol changes one eightfold at 300 °C. The shared entropies' error can be tenfold too, and isn't in the spread."}, "known_errors": ["Against measurements on small molecules, ωB97M-V missed three of our five marks. Its reaction enthalpies are off by 7 kJ/mol on average (8%) in 27 cases with no transition metal, which passed, and by 20 (24%) in 14 with one, which missed. Its 16 rates of abstraction are off threefold on average, which passed. Its 12 other rates are off twentyfold, and their changes between like cases by 106%, which missed. The worst are its only two of transition metals: Ti(NMe2)4 with NH3 is ten million times too slow, for no known reason, and Fe(CO)4 with H2, which changes spin, 20,000 times too fast. Its 20 activation energies are off by 7 kJ/mol (42%), which missed. In that order CCSD(T), which lacks that Ti case, is off by 6%, 16%, elevenfold, eightfold and 21%. Four more cases have no calculated rate. Nearly all the rates are of silanes and germanes, and none is of Mo, W, Ru, Rh or Ir, nor of an exchange between centres, a silylation, an addition to an oxo or a transfer of O.", "In 47 random cases with a rate, most of them small, a separate search from other random starts gave one over ten times higher in 1 (2%), by 300,000 times, and over ten times lower in 2.", "DFT refines only the potential's lowest saddle for a stage, unless that fails. "], "molecules": {"Cu(iPr-amd)": {"spin": "singlet", "reacting_bonds": ["Cu–N 2.02 Å, order 0.49; summed over that group's 2 donor atoms, 0.97"], "charges_e": ["Cu +0.36"], "dipole_D": 0.46, "symmetry_number": 2}, "HCl": {"spin": "singlet", "reacting_bonds": ["H–Cl 1.28 Å, order 0.99"], "dipole_D": 1.26, "symmetry_number": 1}, "CuCl": {"spin": "singlet", "reacting_bonds": ["Cu–Cl 2.08 Å, order 0.94"], "charges_e": ["Cu +0.42"], "dipole_D": 5.57, "symmetry_number": 1}, "HiPr-amd": {"spin": "singlet", "reacting_bonds": ["H–N 1.01 Å, order 0.98"], "dipole_D": 2.27, "symmetry_number": 1}}, "reaction_enthalpy_at_298_K_kJ_mol": {"ωB97M-V": -71.7, "PW6B95-D3(BJ)": -69.4, "PBE0-D3(BJ)": -70.5, "r²SCAN-D4": -60.1, "range": "11.6 kJ/mol, 17% of their mean size", "signs": "agree"}, "of_which_zero_point_kJ_mol": 15.3, "reaction_entropy_at_298_K_J_mol_K": 21.5, "ωB97M-V_reaction_free_energy_at_1_bar_kJ_mol": {"100 °C": -80.0, "200 °C": -82.4, "300 °C": -84.8, "400 °C": -87.1}, "paths": [{"whole_spin": "singlet", "tries": 88, "path": "The lowest found. A lower one may exist.", "stages": [{"no_barrier": "On the potential the free reactants can fall together into the products' complex with no barrier. ωB97X-D3(BJ) single points at 27 places on that approach, from +4 to -301 kJ/mol over those molecules in their lowest spins, show none over 4 kJ/mol, though one between two of them wouldn't show, and that functional and basis tend to bind more than ωB97M-V does."}], "lowest_complexes_found": [{"what": "the products' complex", "enthalpy_over_the_free_reactants_at_298_K_kJ_mol": {"ωB97M-V": -270.7, "PW6B95-D3(BJ)": -271.5, "PBE0-D3(BJ)": -279.1, "r²SCAN-D4": -294.4, "range": "23.7 kJ/mol, 8% of their mean size", "signs": "agree"}, "entropy_at_298_K_J_mol_K": -141.9, "parting": ["Cu–N 1.93 Å, order 0.57", "H–Cl 5.91 Å, order 0.00"], "forming": ["Cu–Cl 2.11 Å, order 0.94", "H–N 1.01 Å, order 0.98"], "charge_on_the_first_reactants_atoms_e": 0.36}, {"what": "the reactants' complex", "enthalpy_over_the_free_reactants_at_298_K_kJ_mol": {"ωB97M-V": -56.2, "PW6B95-D3(BJ)": -55.3, "PBE0-D3(BJ)": -61.7, "r²SCAN-D4": -78.2, "range": "22.9 kJ/mol, 36% of their mean size", "signs": "agree"}, "entropy_at_298_K_J_mol_K": -120.1, "parting": ["Cu–N 2.00 Å, order 0.49; summed over that group's 2 donor atoms, 0.90", "H–Cl 1.29 Å, order 0.94"], "forming": ["Cu–Cl 2.24 Å, order 0.46", "H–N 4.06 Å, order 0.00"], "charge_on_the_first_reactants_atoms_e": -0.15}]}], "rates": {"no_saddle": "The methods enter only by the reaction's free energy, so their agreement says nothing of the rate's error.", "°C": [100, 200, 300, 400], "log10_rate_constant_cm3_per_molecule_and_s": {"hard spheres": [-9.4, -9.3, -9.3, -9.3]}, "ωB97M-V_log10_chance_per_collision": [0.0, 0.0, 0.0, 0.0], "ωB97M-V_limited_at_300_°C_by": "the reactants' meeting, so this is only a ceiling, and the need to line up can make the real rate far lower"}, "doubts": ["Some of these results are doubtful; see the notes after them."], "notes_on_the_results": {"doubts": ["At 100 °C and 1 bar a complex's free energy in ωB97M-V is 137 kJ/mol under both the free reactants' and the products'. So once collisions have cooled it the pair can be held there, and the products may come far more slowly than this rate, which counts only free reactants."]}, "run_times": ["search over shapes, conformers and spins, with the learned potential OrbMol-v2, 2 runs (28 atoms): 116 to 158 s each on 16 vCPUs (AMD EPYC).", "ωB97X-D3(BJ) relaxations and vibrations, and single points in four functionals, in PySCF, 2 runs (2 to 28 atoms): 22 to 2,602 s each on 16 vCPUs (AMD EPYC).", "search over shapes, conformers and spins, with the learned potential OrbMol-v2, 2 runs (2 atoms): 8 to 10 s each on 4 vCPUs (AMD EPYC).", "ωB97X-D3(BJ) relaxations and vibrations, and single points in four functionals, in PySCF (2 atoms): 8 s on 4 vCPUs (AMD EPYC).", "ωB97X-D3(BJ) relaxations and vibrations, and single points in four functionals, in PySCF (28 atoms): 2,157 s on 8 vCPUs (AMD EPYC).", "search for a reaction's path, with the learned potential OrbMol-v2 (30 atoms): 1,889 s on 16 vCPUs (AMD EPYC).", "ωB97X-D3(BJ) single points along a path, in PySCF (30 atoms): 1,173 s on 16 vCPUs (AMD EPYC).", "ωB97X-D3(BJ) relaxation of a complex, its vibrations, and single points in four functionals, in PySCF, 2 runs (30 atoms): 2,884 to 4,249 s each on 16 vCPUs (AMD EPYC)."]}